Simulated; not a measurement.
{"material": "F-43m BP(110) on R-3m CaCN₂(01-12)", "family": "junctions of semiconductors and insulators", "design": {"substrate": "CaCN2", "film": "BP", "fit": 1}, "method": "One abrupt interface between two stoichiometric slabs in vacuum, at 0 K, with the film strained to the substrate. Indices are on the axes of each space group's standard setting. Each crystal was relaxed beforehand in r²SCAN+rVV10 in VASP. The learned potential PET-MAD ranked its faces and endings, and with D3 chose the arrangement, and but for magnetic metals and some other magnets set the film's thinning and inner displacements and each slab's far face, which DFT holds as they are. r²SCAN+rVV10 in our DFT code (PAW, 480 eV, dipole correction) relaxed up to 6 Å on each side of the interface, and the same atoms of each slab alone, for up to three pairs of endings. The values are those of the pair with the highest work of separation less the cost of its two cuts, which is the potential's less what the bare slabs gain in DFT. Band edges are those of the unstrained bulk crystals in HSE06, plus any spin–orbit shift from r²SCAN in VASP, lined up by the atoms' potentials in each slab's middle, and followed to the interface along any field there.", "check_against_measurements": {"summary": "The valence offsets were compared with published measurements on 103 pairs, whatever face was measured, and the conduction offsets on 40, many of them derived from measured gaps. They were 0.91 and 0.93 eV off (root mean square). Half of the valence offsets were within 0.38 eV, but 19 missed by over 1 eV, and the worst by 3.9 eV. Sorted afterwards, those with a face that is said to be made neutral by a partly filled plane, or with a warning of a field, did no better than predicting no change, and those with a gap of over 6 eV were about 1.2 eV off. The work and the dipole are unchecked. About a fifth of the library was added after this comparison: most of its magnets, ordered alloys and semimetals, every crystal of over 24 atoms, and those with Pr, Nd or a noble gas.", "properties": {"valence offset": {"bar": "missed, with a mean error in a change of 0.92 eV, against a bar of 0.35 and 1.76 for predicting no change", "least_change_taken_as_resolved": "0.95 eV"}, "conduction offset": {"bar": "missed, with a mean error in a change of 0.70 eV, against a bar of 0.35 and 1.42 for predicting no change", "least_change_taken_as_resolved": "0.95 eV"}}}, "known_limit": "Our DFT code often warns that a k-mesh, which is shifted off Γ, lacks the crystal's symmetry. For 107 bulk crystals with that warning, the HSE06 gaps were within 0.1 eV of VASP's. Its effect on the slabs is untested.", "warnings": ["Nothing tests how far the two crystals would react in time, or whether this interface could be grown. Other faces, endings or oxygen contents can give very different values."], "substrate": {"formula": "CaCN2", "space_group": "R-3m", "lattice_lengths_A": [3.667, 3.667, 14.834], "face": "(01-12)", "cells_in_the_ending": 1, "outer_planes_before_relaxing": "N, CaC at 0.5 Å, N at 1.0 Å, N at 2.9 Å", "on_the_relaxed_bare_face": "each element's outermost atom lies at a depth of 0.0 Å for N, 0.4 Å for C and 0.4 Å for Ca", "hse06_gap_eV": 4.85, "r2scan_rvv10_gap_without_spin_orbit_coupling_eV": 3.92, "spin_orbit_coupling_included": false, "bare_ionisation_energy_eV": 5.4, "bare_electron_affinity_eV": 0.55}, "film": {"formula": "BP", "space_group": "F-43m", "lattice_lengths_A": [4.527, 4.527, 4.527], "face": "(110)", "cells_in_the_ending": 1, "outer_planes_before_relaxing": "BP, BP at 1.6 Å", "on_the_relaxed_bare_face": "each element's outermost atom lies at a depth of 0.0 Å for P and 0.5 Å for B", "note": "The lattice lengths are the unstrained crystal's, and the bare levels the strained film's.", "hse06_gap_eV": 1.95, "r2scan_rvv10_gap_without_spin_orbit_coupling_eV": 1.38, "spin_orbit_coupling_included": false, "bare_ionisation_energy_eV": 6.17, "bare_electron_affinity_eV": 4.22}, "fit": "4 cells of BP(110) on 3 of CaCN₂(01-12), with [1-10] along [20-2-1], in 59.2 Å² and 196 atoms; the film is strained by +2.9% and −0.8% in the plane and −0.1% along its normal", "values": {"valence_offset_eV": 2.55, "conduction_offset_eV": -0.36, "work_of_separation_J_per_m2": 0.53, "shortest_distance_across_A": 1.6, "interface_dipole_eV": 3.32, "alignment": "straddling (type I), with the lower conduction edge in BP and the higher valence edge in BP"}, "standard_errors": {}, "definitions": {"valence_offset_eV": "The film's valence edge less the substrate's.", "conduction_offset_eV": "The film's conduction edge less the substrate's.", "work_of_separation_J_per_m2": "The energy to part the interface into two relaxed slabs, with the film still strained.", "shortest_distance_across_A": "The shortest distance between an atom of the substrate and one of the film.", "interface_dipole_eV": "How far joining raises the film's levels against the substrate's, from where a common vacuum level puts them."}, "search": ["the learned potential PET-MAD, with D3's dispersion, relaxed 32 placings, and has a work of separation of 0.81 J/m² for this one", "CaCN₂ ends, before relaxing and in one cell of its face, in N, CaC at 0.5 Å, N at 1.0 Å, N at 2.9 Å", "BP ends, before relaxing and in one cell of its face, in BP, BP at 1.6 Å"], "other_endings": [], "bonding": "shortest distance across 1.60 Å (B–N, the film's atom first); contacts within 1.17 times their covalent radii and 0.7 Å of both atoms' shortest: B–N 3.4 per nm² at 1.60–1.62 Å, P–N 1.7 per nm² at 1.78 Å, B–Ca 3.4 per nm² at 2.65–2.85 Å, P–Ca 6.8 per nm² at 2.73–3.10 Å", "structure": {"cell_A": [[3.667, 5.379, 0.0], [-7.334, 5.379, 0.0], [0.0, 0.0, 56.0]], "symbols": "N Ca C N N Ca C N N Ca C N N Ca C N N Ca C N N Ca C N N Ca C N N Ca C N N Ca C N N Ca C N N Ca C N N Ca C N N Ca C N N Ca C N N Ca C N N Ca C N N Ca C N N Ca C N N Ca C N N Ca C N N Ca C N B P B P B P B P B P B P B P B P B P B P B P B P B P B P B P B P B P B P B P B P B P B P B P B P B P B P B P B P B P B P B P B P B P B P B P B P B P B P B P B P B P B P B P B P B P B P B P B P B P B P B P B P B P B P B P B P", "substrate_atoms": 84, "positions_from_the_learned_potential_A": [[-1.83, 7.06, 7.39], [-3.66, 8.53, 7.83], [-1.83, 5.9, 7.75], [-5.5, 4.72, 8.14], [-3.67, 8.34, 10.23], [-5.5, 4.52, 10.65], [-3.67, 7.21, 10.69], [0.0, 6.07, 11.15], [-5.5, 4.2, 13.11], [-3.67, 5.76, 13.59], [-1.83, 8.45, 13.59], [-1.83, 7.32, 14.08], [-3.67, 5.45, 16.03], [-1.83, 7.01, 16.51], [-3.67, 9.7, 16.51], [-3.67, 3.19, 17.0], [-1.83, 6.7, 18.95], [-3.67, 8.26, 19.43], [-1.83, 5.57, 19.43], [-5.5, 4.44, 19.91], [-3.69, 7.95, 22.02], [-5.5, 4.17, 22.31], [-3.69, 6.85, 22.57], [0.02, 5.8, 22.97], [-1.82, 9.0, 24.76], [-3.6, 5.08, 25.46], [-2.18, 8.11, 25.49], [-2.54, 7.18, 26.25], [-5.5, 7.06, 7.39], [0.0, 3.15, 7.83], [-5.5, 5.9, 7.75], [1.84, 4.72, 8.14], [-0.0, 2.97, 10.23], [1.84, 4.52, 10.65], [0.0, 1.83, 10.69], [-3.67, 6.07, 11.15], [1.83, 4.2, 13.11], [0.0, 0.38, 13.59], [1.83, 3.07, 13.59], [-5.5, 7.32, 14.08], [0.0, 0.07, 16.03], [-5.5, 7.01, 16.51], [-0.0, 4.32, 16.51], [-3.67, 8.57, 17.0], [-5.5, 6.7, 18.95], [0.0, 2.88, 19.43], [-5.5, 5.57, 19.43], [1.83, 4.44, 19.91], [0.01, 2.62, 21.93], [1.82, 4.19, 22.31], [0.0, 1.49, 22.4], [-3.68, 5.74, 23.11], [1.72, 3.91, 24.95], [-7.24, 5.46, 25.24], [1.78, 2.87, 25.56], [-5.54, 7.12, 26.1], [-1.83, 1.68, 7.39], [-3.66, 3.15, 7.83], [1.84, 5.9, 7.75], [-1.83, 4.72, 8.14], [-3.67, 2.97, 10.23], [-1.83, 4.52, 10.65], [0.0, 7.21, 10.69], [0.0, 0.7, 11.15], [-1.83, 4.2, 13.11], [0.0, 5.76, 13.59], [-1.83, 3.07, 13.59], [-1.83, 1.94, 14.08], [0.0, 5.45, 16.03], [-1.83, 1.63, 16.51], [-3.67, 4.32, 16.51], [-0.0, 3.19, 17.0], [1.83, 6.7, 18.95], [-3.67, 2.88, 19.43], [1.83, 5.57, 19.43], [-1.83, 4.44, 19.91], [0.02, 8.02, 21.91], [-1.83, 4.23, 22.26], [0.02, 6.91, 22.43], [0.0, 0.36, 22.89], [-1.73, 3.7, 24.6], [-0.13, 5.53, 25.3], [-1.43, 2.79, 25.34], [-1.12, 1.88, 26.13], [-0.69, 7.74, 48.15], [-2.37, 6.94, 48.61], [-3.23, 7.62, 46.91], [0.46, 6.92, 46.89], [-0.49, 7.63, 45.28], [-2.32, 6.94, 45.29], [-3.24, 7.62, 43.69], [0.43, 6.94, 43.69], [-0.49, 7.62, 42.1], [-2.32, 6.94, 42.1], [-3.24, 7.62, 40.5], [0.43, 6.94, 40.5], [-0.49, 7.62, 38.9], [-2.32, 6.94, 38.9], [-3.24, 7.62, 37.3], [0.43, 6.94, 37.3], [-0.49, 7.62, 35.7], [-2.32, 6.94, 35.7], [-3.24, 7.62, 34.1], [0.43, 6.94, 34.1], [-0.48, 7.62, 32.51], [-2.32, 6.94, 32.5], [-3.25, 7.64, 30.9], [0.44, 6.94, 30.92], [-0.51, 7.62, 29.36], [-2.31, 6.93, 29.33], [-3.15, 7.6, 27.67], [0.36, 6.97, 27.74], [2.98, 5.05, 48.15], [1.3, 4.25, 48.61], [0.44, 4.93, 46.91], [-3.21, 9.6, 46.89], [3.18, 4.94, 45.28], [1.34, 4.25, 45.29], [0.43, 4.93, 43.69], [-3.24, 9.63, 43.69], [3.18, 4.93, 42.1], [1.35, 4.25, 42.1], [0.43, 4.93, 40.5], [-3.24, 9.63, 40.5], [3.18, 4.93, 38.9], [1.35, 4.25, 38.9], [0.43, 4.93, 37.3], [-3.24, 9.63, 37.3], [3.18, 4.93, 35.7], [1.35, 4.25, 35.7], [0.43, 4.93, 34.1], [-3.24, 9.63, 34.1], [3.18, 4.94, 32.51], [1.35, 4.25, 32.51], [0.43, 4.93, 30.93], [-3.24, 9.63, 30.92], [3.19, 4.94, 29.32], [1.38, 4.23, 29.31], [0.23, 5.08, 28.08], [-3.23, 9.61, 27.74], [-2.52, 5.05, 48.15], [-4.2, 4.25, 48.61], [-5.06, 4.93, 46.91], [-1.38, 4.23, 46.89], [-2.32, 4.94, 45.28], [-4.16, 4.25, 45.29], [-5.07, 4.93, 43.69], [-1.4, 4.25, 43.69], [-2.32, 4.93, 42.1], [-4.16, 4.25, 42.1], [-5.07, 4.93, 40.5], [-1.4, 4.25, 40.5], [-2.32, 4.93, 38.9], [-4.16, 4.25, 38.9], [-5.07, 4.93, 37.3], [-1.4, 4.25, 37.3], [-2.32, 4.93, 35.7], [-4.16, 4.25, 35.7], [-5.07, 4.93, 34.1], [-1.4, 4.25, 34.1], [-2.32, 4.93, 32.51], [-4.15, 4.25, 32.52], [-5.07, 4.94, 30.94], [-1.39, 4.25, 30.93], [-2.31, 4.95, 29.37], [-4.12, 4.23, 29.35], [-5.18, 4.99, 28.02], [-1.46, 4.27, 27.73], [1.15, 2.36, 48.15], [-0.53, 1.56, 48.61], [-1.4, 2.24, 46.91], [-5.05, 6.92, 46.89], [1.35, 2.25, 45.28], [-0.49, 1.56, 45.29], [-1.4, 2.24, 43.69], [-5.07, 6.94, 43.69], [1.35, 2.24, 42.1], [-0.49, 1.56, 42.1], [-1.4, 2.24, 40.5], [-5.07, 6.94, 40.5], [1.35, 2.24, 38.9], [-0.49, 1.56, 38.9], [-1.4, 2.24, 37.3], [-5.07, 6.94, 37.3], [1.35, 2.24, 35.7], [-0.49, 1.56, 35.7], [-1.4, 2.24, 34.1], [-5.07, 6.94, 34.1], [1.34, 2.25, 32.5], [-0.49, 1.56, 32.49], [-1.39, 2.25, 30.87], [-5.08, 6.94, 30.89], [1.34, 2.25, 29.26], [-0.48, 1.55, 29.23], [-1.47, 2.25, 27.67], [-4.96, 6.85, 27.75]], "relaxed_positions_A": [[-1.83, 7.06, 7.39], [-3.66, 8.53, 7.83], [-1.83, 5.9, 7.75], [-5.5, 4.72, 8.14], [-3.67, 8.34, 10.23], [-5.5, 4.52, 10.65], [-3.67, 7.21, 10.69], [0.0, 6.07, 11.15], [-5.5, 4.2, 13.11], [-3.67, 5.76, 13.59], [-1.83, 8.45, 13.59], [-1.83, 7.32, 14.08], [-3.67, 5.45, 16.03], [-1.83, 7.01, 16.51], [-3.67, 9.7, 16.51], [-3.67, 3.19, 17.0], [-1.83, 6.7, 18.95], [-3.67, 8.26, 19.43], [-1.83, 5.57, 19.43], [-5.5, 4.44, 19.91], [-3.7, 7.91, 21.91], [-5.5, 4.13, 22.34], [-3.7, 6.81, 22.47], [-0.01, 5.78, 22.9], [-1.85, 8.88, 24.64], [-3.58, 4.91, 25.54], [-2.22, 8.03, 25.42], [-2.55, 7.13, 26.21], [-5.5, 7.06, 7.39], [0.0, 3.15, 7.83], [-5.5, 5.9, 7.75], [1.84, 4.72, 8.14], [-0.0, 2.97, 10.23], [1.84, 4.52, 10.65], [0.0, 1.83, 10.69], [-3.67, 6.07, 11.15], [1.83, 4.2, 13.11], [0.0, 0.38, 13.59], [1.83, 3.07, 13.59], [-5.5, 7.32, 14.08], [0.0, 0.07, 16.03], [-5.5, 7.01, 16.51], [0.0, 4.32, 16.51], [-3.67, 8.57, 17.0], [-5.5, 6.7, 18.95], [0.0, 2.88, 19.43], [-5.5, 5.57, 19.43], [1.83, 4.44, 19.91], [0.01, 2.6, 21.86], [1.83, 4.16, 22.39], [0.02, 1.47, 22.35], [-3.69, 5.7, 23.02], [1.74, 3.99, 24.87], [-7.15, 5.42, 25.29], [1.78, 2.98, 25.54], [-5.59, 7.25, 26.11], [-1.83, 1.68, 7.39], [-3.66, 3.15, 7.83], [1.84, 5.9, 7.75], [-1.83, 4.72, 8.14], [-3.67, 2.97, 10.23], [-1.83, 4.52, 10.65], [0.0, 7.21, 10.69], [0.0, 0.7, 11.15], [-1.83, 4.2, 13.11], [0.0, 5.76, 13.59], [-1.83, 3.07, 13.59], [-1.83, 1.94, 14.08], [0.0, 5.45, 16.03], [-1.83, 1.63, 16.51], [-3.67, 4.32, 16.51], [0.0, 3.19, 17.0], [1.83, 6.7, 18.95], [-3.67, 2.88, 19.43], [1.83, 5.57, 19.43], [-1.83, 4.44, 19.91], [0.02, 7.98, 21.82], [-1.84, 4.2, 22.29], [0.01, 6.88, 22.36], [0.02, 0.35, 22.85], [-1.7, 3.61, 24.53], [-0.18, 5.53, 25.31], [-1.4, 2.72, 25.3], [-1.11, 1.85, 26.12], [-0.67, 7.72, 48.12], [-2.35, 6.92, 48.58], [-3.22, 7.6, 46.88], [0.47, 6.9, 46.86], [-0.48, 7.61, 45.25], [-2.31, 6.92, 45.26], [-3.22, 7.6, 43.66], [0.44, 6.92, 43.66], [-0.47, 7.6, 42.06], [-2.31, 6.92, 42.06], [-3.22, 7.6, 40.46], [0.44, 6.92, 40.46], [-0.47, 7.6, 38.87], [-2.31, 6.92, 38.86], [-3.22, 7.6, 37.27], [0.44, 6.92, 37.27], [-0.47, 7.6, 35.67], [-2.31, 6.92, 35.67], [-3.22, 7.6, 34.07], [0.44, 6.92, 34.07], [-0.47, 7.61, 32.48], [-2.31, 6.92, 32.46], [-3.24, 7.61, 30.86], [0.44, 6.93, 30.87], [-0.51, 7.64, 29.32], [-2.31, 6.91, 29.27], [-3.17, 7.57, 27.63], [0.36, 6.95, 27.69], [2.99, 5.03, 48.12], [1.31, 4.23, 48.58], [0.45, 4.91, 46.88], [-3.2, 9.59, 46.86], [3.19, 4.92, 45.25], [1.36, 4.23, 45.26], [0.44, 4.91, 43.66], [-3.23, 9.61, 43.66], [3.19, 4.91, 42.06], [1.36, 4.23, 42.06], [0.44, 4.91, 40.46], [-3.23, 9.61, 40.46], [3.19, 4.91, 38.87], [1.36, 4.23, 38.86], [0.44, 4.91, 37.27], [-3.23, 9.61, 37.27], [3.19, 4.91, 35.67], [1.36, 4.23, 35.67], [0.44, 4.91, 34.07], [-3.23, 9.61, 34.07], [3.2, 4.91, 32.48], [1.36, 4.23, 32.47], [0.42, 4.93, 30.89], [-3.23, 9.61, 30.89], [3.2, 4.89, 29.29], [1.39, 4.2, 29.29], [0.24, 5.06, 28.08], [-3.24, 9.57, 27.71], [-2.51, 5.03, 48.12], [-4.19, 4.23, 48.58], [-5.05, 4.91, 46.88], [-1.37, 4.21, 46.86], [-2.31, 4.92, 45.25], [-4.14, 4.23, 45.26], [-5.06, 4.91, 43.66], [-1.39, 4.23, 43.66], [-2.31, 4.91, 42.06], [-4.14, 4.23, 42.06], [-5.06, 4.91, 40.46], [-1.39, 4.23, 40.46], [-2.31, 4.91, 38.87], [-4.14, 4.23, 38.86], [-5.06, 4.91, 37.27], [-1.39, 4.23, 37.27], [-2.31, 4.91, 35.67], [-4.14, 4.23, 35.67], [-5.06, 4.91, 34.07], [-1.39, 4.23, 34.07], [-2.31, 4.91, 32.48], [-4.14, 4.23, 32.47], [-5.06, 4.91, 30.88], [-1.4, 4.22, 30.88], [-2.33, 4.93, 29.33], [-4.17, 4.25, 29.24], [-5.09, 4.91, 27.71], [-1.45, 4.24, 27.69], [1.16, 2.34, 48.12], [-0.52, 1.54, 48.58], [-1.38, 2.22, 46.88], [-5.03, 6.9, 46.86], [1.36, 2.23, 45.25], [-0.48, 1.54, 45.26], [-1.39, 2.22, 43.66], [-5.06, 6.92, 43.66], [1.36, 2.22, 42.06], [-0.48, 1.54, 42.06], [-1.39, 2.22, 40.46], [-5.06, 6.92, 40.46], [1.36, 2.22, 38.87], [-0.48, 1.54, 38.86], [-1.39, 2.22, 37.27], [-5.06, 6.92, 37.27], [1.36, 2.22, 35.67], [-0.48, 1.54, 35.67], [-1.39, 2.22, 34.07], [-5.06, 6.92, 34.07], [1.36, 2.22, 32.46], [-0.48, 1.54, 32.45], [-1.38, 2.22, 30.83], [-5.06, 6.91, 30.85], [1.36, 2.22, 29.22], [-0.47, 1.51, 29.2], [-1.46, 2.23, 27.66], [-4.98, 6.81, 27.72]], "largest_force_eV_per_A": 0.056}, "run_times": ["structure search with the learned potential PET-MAD and D3 (196 atoms): 587 s on 16 vCPUs (AMD EPYC).", "r²SCAN+rVV10 potentials and edges of a bulk crystal in our DFT code, 2 runs (2 to 4 atoms): 5 to 6 s each on 16 vCPUs (AMD EPYC, Intel Xeon).", "HSE06 band edges of a bulk crystal in our DFT code, 2 runs (2 to 4 atoms): 7 to 8 s each on 16 vCPUs (Intel Xeon).", "r²SCAN+rVV10 relaxation of a slab in our DFT code, 3 runs (84 to 196 atoms): 83 to 744 s each on 16 vCPUs (AMD EPYC).", "r²SCAN+rVV10 single point of a slab in our DFT code, 3 runs (84 to 196 atoms): 54 to 206 s each on 16 vCPUs (AMD EPYC)."]}